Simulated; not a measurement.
{"formula": "Gd5Lu3O12", "space_group": "I2_12_12_1", "property": "orbital make-up of the electronic states", "method": {"name": "r²SCAN, with Löwdin's projections of the states", "program": "our DFT code", "known_error": "In our tests on 61 crystals, our DFT code and VASP agreed within 0.05 eV on a centre and 1 point on a share nine times in ten, but another choice of orbitals often changes a share by 10 to 60% of itself, and typically moves a centre by 0.1 eV, or by 0.3 for an early metal's d and 0.7 for a metal's p."}, "notes": ["Our DFT code projects the states on free atoms' orbitals, made orthogonal by Löwdin's method, and our own script averages over energy, so counts and shares are approximate.", "A shell's centre is the mean energy of the middle 80% of its filled states, over all its element's atoms, and its marks are the means around their 10% and 90% points. Its count includes its share of the bonds, so a formally empty shell has one too.", "What a shell has below the lowest energy that is counted, as in the 2s bands of N, O and F, is left out, so its count can be short.", "r²SCAN puts Gd's filled 4f states about 3 eV too high, and its empty ones too low.", "Energies are from the valence-band top, and states are counted down to −12 eV. A shell may have gaps between its marks, so its centre is a mean and needn't be a level. Weight in a distant band can pull a mark far out, and the centre too.", "The shares of the highest filled and the lowest empty state are means over any states that are degenerate with them. Those within 0.3 eV can differ, since a flatter band nearby can outweigh that state.", "The d shells of Gd and Lu are wide enough to take in part of the neighbours' states, so their weight in the filled states can be too high.", "r²SCAN puts Lu's filled 4f levels too high, so their centre is too shallow, and their share of the highest filled states can be too high.", "These states are calculated without spin–orbit coupling, which would split Gd 4f and Lu 4f.", "The remaining notes are on the crystal's structure and ground state.", "The gap in r²SCAN is typically 20 to 30% too narrow, by our tests.", "r²SCAN can choose the wrong magnetic order, or give one to a crystal that really has none."], "caution": "Some of these results are doubtful; see the notes after them.", "structure": {"cell": {"a": 10.626, "b": 10.629, "c": 10.655}, "sites": [["Gd", "4a", 0.0332, 0, 0.25], ["Gd", "4b", 0.25, 0.4687, 0], ["Gd", "4b", 0.25, 0.9666, 0], ["Gd", "4c", 0, 0.25, 0.0314], ["Gd", "4c", 0, 0.25, 0.5353], ["Lu", "4a", 0.5344, 0, 0.25], ["Lu", "8d", 0.2475, 0.2498, 0.7514], ["O", "8d", 0.1081, 0.3505, 0.876], ["O", "8d", 0.1137, 0.1558, 0.3782], ["O", "8d", 0.1181, 0.1088, 0.6575], ["O", "8d", 0.1226, 0.3877, 0.1541], ["O", "8d", 0.1534, 0.379, 0.6152], ["O", "8d", 0.155, 0.1223, 0.1116]], "relaxed_in": "r²SCAN", "starting_structure": "a guess, made by putting other elements into another crystal's structure, and relaxing or resizing it with learned potentials"}, "values": {"filled_shells": {"Gd 5d": {"electrons_per_atom": 1.2, "centre_eV": -2.29, "lower_mark_eV": -3.3, "upper_mark_eV": -1.0}, "Gd 4f": {"electrons_per_atom": 7.1, "centre_eV": -1.97, "lower_mark_eV": -2.5, "upper_mark_eV": -1.2}, "Lu 5d": {"electrons_per_atom": 1.2, "centre_eV": -2.3, "lower_mark_eV": -3.2, "upper_mark_eV": -1.0}, "Lu 4f": {"electrons_per_atom": 14.0, "centre_eV": -1.68, "lower_mark_eV": -2.1, "upper_mark_eV": -1.1}, "O 2p": {"electrons_per_atom": 4.9, "centre_eV": -1.78, "lower_mark_eV": -3.0, "upper_mark_eV": -0.4}}, "shares_within_0.3_eV_of_the_valence_band_top_percent": {"O 2p": 75, "Lu 4f": 10, "Gd 4f": 10, "Gd 5d": 1, "Lu 5d": 1, "the rest": 3}, "shares_within_0.3_eV_of_the_conduction_band_bottom_percent": {"Gd 5d": 14, "Gd 4f": 13, "Lu 5d": 10, "O 2p": 7, "the rest": 55}, "shares_of_the_highest_filled_state_percent": {"O 2p": 77, "Lu 4f": 11, "Gd 4f": 9, "Gd 5d": 1, "the rest": 2}, "shares_of_the_lowest_empty_state_percent": {"Gd 5d": 13, "Gd 4f": 12, "Lu 5d": 9, "O 2p": 5, "the rest": 61}, "other_spins_edge_below_the_valence_band_top_eV": 0.09, "other_spins_edge_above_the_conduction_band_bottom_eV": 0.03, "top_and_bottom_have_opposite_spins": true}, "ground_state": {"method": "r²SCAN", "program": "our DFT code", "energy_above_hull_meV_per_atom": 9, "magnetic_order": "ferrimagnetic", "kind_of_order_is_decided_in_this_method": false}, "notes_on_the_results": {"notes": ["The rest of the states lies in shells that aren't named, such as most elements' outer s, or in no orbital, as between the atoms. At the conduction-band bottom it is so large that the named shells are a poor description. Most metals' empty p shells aren't projected on, so their neighbours' counts and shares take in part of that weight.", "The remaining notes are on the crystal's structure and ground state.", "The magnetic order is undecided, since the lowest states are too close to rank with confidence."]}, "run_times": {"this_property": ["Our DFT code, r²SCAN single point with density of states (40 atoms, 4×4×4 k-mesh, 8×8×8 k-mesh for the density of states, spin-polarised): 24 min on 16 vCPUs (AMD EPYC)."]}}